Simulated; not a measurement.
{"series": "Local modes of H_i in bixbyite Y₂O₃, by charge", "what_changes": "the charge", "about": "These values are gathered from the members' own records, and the series may have further members that aren't given here. A pair of members is compared in the methods that have both. The methods disagree on it if two put it in opposite orders, each by more than any stated margin, and it's otherwise too close to tell if one is within that margin. Signs are counted likewise. A percentage is null where the mean size is within the margin. Agreement between methods doesn't show that they're right.", "quantities": [{"quantity": "the harmonic wavenumber of the highest local vibrational mode of the defect's light atoms and their neighbours, in cm⁻¹", "methods_and_checks": ["Plane-wave PAW DFT in VASP, by finite displacements, in cells of 64 to 224 sites. Each method relaxes the defect itself, on one fixed lattice. A mode counts as local only outside the host's phonon bands, so a defect with none may still vibrate faster than one whose mode lies in a gap between them. Another method's value is for the mode that is highest in r²SCAN, though it may not be that method's own highest. It's r²SCAN's value times their ratio, which may be from a smaller cell or fewer k-points. A small v is a vacancy. For modes of H, r²SCAN passed a check against 43 measured lines, mostly stretches, in Si, Ge, III–V and II–VI compounds and oxides. Taking the anharmonic fundamental where one is given, it was 3.3% off on average and 12% at worst, and its changes between defects in one host were 15% off, with the right sign in all 61 that were over 3%. Ten of those stretches have only a harmonic value, which was 5% too high on average. With the same anharmonic shifts, HSE06 was about 4% off (mostly too high), PBEsol 6% (mostly too low) and RPBE 3%."], "members": [{"member": "-1", "note": "In r²SCAN it lies 83% above the host's phonon bands. The light atom with the largest share is H (98%), which is nearest to Y at 2.30 Å and Y at 2.30 Å.", "r²SCAN": 1135.0, "HSE06": 1132.0, "PBEsol": 1084.0, "RPBE": 1109.0}, {"member": "+1", "note": "In r²SCAN it lies 429% above the host's phonon bands. The light atom with the largest share is H (94%), which is nearest to O at 0.99 Å and Y at 2.33 Å.", "r²SCAN": 3273.0, "HSE06": 3365.0, "PBEsol": 3006.0, "RPBE": 3152.0}], "agreement": {"margin": 10.0, "all methods": {"on_each_member's_sign": {"agree": 2, "disagree": 0}, "on_each_pair's_order": {"agree": 1, "disagree": 0}}, "HSE06 against r²SCAN": {"on_each_member's_sign": {"agree": 2, "disagree": 0}, "on_each_pair's_order": {"agree": 1, "disagree": 0}, "mean_difference": 44.5, "mean_absolute_difference_as_percent_of_the_mean_size": 2.2, "mean_absolute_difference_in_changes_between_members_as_percent_of_their_mean_size": 4.4}, "PBEsol against r²SCAN": {"on_each_member's_sign": {"agree": 2, "disagree": 0}, "on_each_pair's_order": {"agree": 1, "disagree": 0}, "mean_difference": -159.0, "mean_absolute_difference_as_percent_of_the_mean_size": 7.2, "mean_absolute_difference_in_changes_between_members_as_percent_of_their_mean_size": 10.1}, "RPBE against r²SCAN": {"on_each_member's_sign": {"agree": 2, "disagree": 0}, "on_each_pair's_order": {"agree": 1, "disagree": 0}, "mean_difference": -73.5, "mean_absolute_difference_as_percent_of_the_mean_size": 3.3, "mean_absolute_difference_in_changes_between_members_as_percent_of_their_mean_size": 4.4}}}]}